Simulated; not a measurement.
{"formula": "Y7Ru2Se2", "space_group": "Imm2", "property": "Bader charges", "method": {"name": "r²SCAN, with Bader's analysis of the density", "program": "our DFT code", "known_error": "In our tests on over 100 crystals, our DFT code's and VASP's mean charges of an element differed by 0.01 e in the median, and by about 0.3 e at most, in perchlorates, where our DFT code's match a calculation with all the electrons."}, "notes": ["Sites are numbered by element in the order of the structure's list, and are given only where an element's atoms differ by 0.05 e or more.", "A Bader charge is not an oxidation state: in a salt it's usually smaller, and in an alloy it also counts how the atoms share the space.", "Our own script averages the atoms' charges, and gives any maximum of the density on a bond between two like atoms of a non-metal or metalloid to those atoms.", "Electrons between the atoms, as in an electride, count as an atom's unless the density has a maximum there."], "caution": "The crystal's structure or ground state is in some doubt; see the notes after the results.", "values": {"mean_charges_e": {"Y": 1.31, "Ru": -2.97, "Se": -1.62}, "charges_of_unlike_sites_e": {"Y1": 0.99, "Y2": 1.48, "Y3": 1.21, "Y4": 1.4, "Se1": -1.59, "Se2": -1.65}, "mean_basin_volumes_Å3": {"Y": 19.2, "Ru": 37.7, "Se": 32.5}}, "structure": {"cell": {"a": 3.908, "b": 15.292, "c": 9.2}, "sites": [["Y", "2a", 0, 0, 0], ["Y", "4d", 0, 0.1248, 0.411], ["Y", "4d", 0, 0.316, 0.6214], ["Y", "4d", 0, 0.3587, 0.2542], ["Ru", "4d", 0, 0.2409, 0.9259], ["Se", "2a", 0, 0, 0.6591], ["Se", "2b", 0, 0.5, 0.7544]], "relaxed_in": "r²SCAN", "starting_structure": "a guess, made by putting other elements into another crystal's structure, and relaxing or resizing it with learned potentials"}, "ground_state": {"method": "r²SCAN", "program": "our DFT code", "energy_above_hull_meV_per_atom": 24, "magnetic_order": "ferromagnetic"}, "notes_on_the_results": {"notes": ["The remaining notes are on the crystal's structure and ground state.", "DFT often gives a metal weak moments that the real one lacks, so this one's may not be real."]}, "run_times": {"this_property": ["Our DFT code, r²SCAN single point with Bader charges (11 atoms, 400 k-points, spin-polarised): 1.9 min on 16 vCPUs (AMD EPYC)."]}}